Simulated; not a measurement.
{"property": "nucleation of a metal on a surface: a small cluster, flat against heaped", "metal": "Nb", "atoms": 6, "substrate": "bare TiN(111), ending in Ti", "series": ["Nb clusters on bare TiN(111), ending in Ti, by the number of atoms", "Clusters of 6 atoms on bare TiN(111), ending in Ti, by the metal", "Clusters of 6 Nb atoms, by the substrate"], "slab": "The slab was cut from the bulk crystal, with 7 atomic layers, of which 4 are Ti. The lowest 3 are held at the bulk's places. A held layer of O covers its back. Its cell has 96 atoms. This slab's lowest state is magnetic in r²SCAN+rVV10, and more weakly so in RPBE, which wasn't checked against a measurement.", "method": "Plane-wave PAW DFT, with a dipole correction, a 3×3 k-mesh and 0.15 eV of Gaussian smearing, from which the energies are extrapolated to none. PBEsol (cutoff 510 eV) chose the structures. r²SCAN+rVV10 (570 eV) and RPBE (510 eV) relaxed those again wherever they give a value, with no wider search. All are on r²SCAN+rVV10's lattice. In the DFT code each final energy had a search for lower electronic states with collinear spins, which doesn't try every magnetic order. There is no spin–orbit, zero-point or thermal term, and no vibrations were calculated. The free atom is in each method's lowest state, which needn't be the real atom's.", "search": "The learned potentials PET-MAD-S v1.6.0 and PET-OMat-S v1.0.0 (with D3) and a third one relaxed 570 random, grown and altered starts, and any that split or came within 4.3 Å of its periodic image was dropped. PBEsol at 450 eV on a 2×2 k-mesh shifted off Γ began to relax 19 of their low structures, and went on with 6, of which 2 had the full settings. A potential also chose some of the relaxations' steps, but every structure here ends on DFT's own forces (at most 0.06 eV/Å, or 0.08 in the other relaxed methods).", "definitions": "A cluster is heaped if an atom sits on top of others, or stands over 1.2 Å above one and clearly further from the slab, so an upright one counts. Any other is called flat, and can be tilted, puckered or even three-dimensional. Either may be a saddle. One under which a bond of the slab has parted counts apart, as reacted. Reactions, alloying and defects weren't searched for. But for their difference, the energies are of the lower of flat and heaped, and a positive binding is a gain.", "known_errors": "This method missed our own marks against measurements. In r²SCAN+rVV10, dimers' binding on metals had a median error of 47% (0.09 eV; always guessing the measured median gives 34%), too strong in 6 of 14, with the right sign in 10 of 11 changes over 0.1 eV. Lone atoms' binding, nearly all on metals, had a median error of 26% (0.53 eV; always guessing the measured median gives 15%), too strong in 21 of 26, with the right sign in 48 of 62 changes over 0.1 eV. Whether the flat cluster of six is the lower gave the observed wetting in 50 of 59 pairs, and wrongly said 'wets' in 9 and 'does not wet' in 0, while guessing that metals alone are wetted gets 50. No nitride, silica or passivated face was among these. A search of twice the effort from another seed, on 25 random pairs of this sort, ended over 0.1 eV lower for 8 of 129 structures and as much higher for 1 (by at most 1.2 eV, or 11% of that one's binding against free atoms). It found 6 forms that the first hadn't, and missed 3. With a denser mesh (and a metal one layer thicker) or a wider sheet, the binding per atom of 12 clusters of four against free atoms moved by at most 0.09 eV (2%). Heaped less flat moved by at most 0.11 eV (10% of its mean size), but for one case whose new search missed the lowest heap, by 2.0 eV.", "doubts": ["Some of these results are doubtful; see the notes after them."], "energies_eV": {"heaped less flat, for the whole cluster (positive if flat is lower)": {"PBEsol": 0.23, "r²SCAN+rVV10": 0.26, "RPBE": 0.14}, "binding per atom, against lone adatoms": {"PBEsol": 1.1, "r²SCAN+rVV10": 0.68, "RPBE": 0.81}, "binding of the last atom, against a lone adatom": {"PBEsol": 1.39, "r²SCAN+rVV10": 1.01, "RPBE": 1.04}, "energy per atom over the bulk metal": {"PBEsol": 0.69, "r²SCAN+rVV10": 0.68, "RPBE": 0.56}, "binding per atom, against free atoms": {"PBEsol": 7.01, "r²SCAN+rVV10": 6.08, "RPBE": 5.82}, "binding against two clusters, of 4 and 2 atoms": {"PBEsol": 0.96, "r²SCAN+rVV10": 1.03, "RPBE": 0.74}, "binding against two clusters, of 3 and 3 atoms": {"PBEsol": 1.47, "r²SCAN+rVV10": 1.43, "RPBE": 1.12}}, "agreement_on_the_sign": {"heaped less flat, for the whole cluster (positive if flat is lower)": "all 3 methods agree", "binding per atom, against lone adatoms": "all 3 methods agree"}, "structures_in_PBEsol": {"surface_cell_ang": [[10.35, 0.0], [-5.17, 8.96]], "flat": {"shape": "planar", "raised_atoms": 0, "distances_between_neighbours_ang": [2.37, 2.38, 2.47, 2.53, 2.64, 2.8, 2.81, 2.97, 3.0], "each_atom's_nearest_in_the_slab_ang": ["Ti 2.60, Ti 2.95", "Ti 2.64, Ti 2.92", "Ti 2.79, Ti 2.81, Ti 2.99", "Ti 2.53, Ti 2.82", "Ti 2.53, Ti 2.82, Ti 2.90", "Ti 2.83, Ti 2.84, Ti 3.05"], "heights_over_the_clean_slab's_highest_atom_but_H_ang": [2.33, 2.32, 2.34, 2.15, 2.15, 2.38], "largest_move_of_a_slab_atom_but_H_ang": 0.1, "bader_charge_e": -2.19, "atoms'_Hirshfeld_moments_muB": [0.0, 0.0, 0.0, 0.0, 0.0, 0.0], "moment_of_the_cell_muB": 0.0, "work_function_eV": 3.47, "binding_within_the_cluster_lifted_off_and_frozen_eV": 23.13, "binding_of_that_frozen_cluster_to_the_slab_eV": 18.95, "distance_to_its_periodic_image_ang": 4.9, "atoms_from_its_middle_ang": ["Nb 0.27 -1.33 0.05", "Nb -0.26 1.26 0.05", "Nb -2.23 -0.96 0.06", "Nb -3.05 1.26 -0.13", "Nb 3.07 -1.21 -0.13", "Nb 2.19 0.98 0.10"], "nearest_slab_atoms_ang": ["Ti 3.84 -2.23 -2.31", "Ti -3.89 2.19 -2.33", "Ti 1.29 -0.73 -2.26", "Ti -1.34 0.67 -2.29", "Ti -3.85 -0.73 -2.20", "Ti -1.30 -2.22 -2.28", "Ti 1.24 2.17 -2.29", "Ti 3.81 0.67 -2.21", "N -3.06 0.71 -3.45"]}, "heaped": {"shape": "three-dimensional", "raised_atoms": 1, "distances_between_neighbours_ang": [2.4, 2.55, 2.56, 2.63, 2.63, 2.66, 2.69, 2.76, 3.01, 3.11], "each_atom's_nearest_in_the_slab_ang": ["Ti 2.42", "Ti 2.60, Ti 2.72", "Ti 3.11", "Ti 2.72, Ti 2.74", "Ti 2.70, Ti 2.74", "Ti 2.60, Ti 2.72"], "heights_over_the_clean_slab's_highest_atom_but_H_ang": [2.13, 2.24, 3.34, 2.28, 2.27, 2.23], "largest_move_of_a_slab_atom_but_H_ang": 0.23, "bader_charge_e": -1.94, "atoms'_Hirshfeld_moments_muB": [0.0, 0.0, 0.0, 0.0, 0.0, 0.0], "moment_of_the_cell_muB": 0.0, "work_function_eV": 3.34, "binding_within_the_cluster_lifted_off_and_frozen_eV": 23.32, "binding_of_that_frozen_cluster_to_the_slab_eV": 18.53, "distance_to_its_periodic_image_ang": 5.6, "atoms_from_its_middle_ang": ["Nb -2.01 -1.28 -0.28", "Nb 0.81 -2.32 -0.17", "Nb -0.27 -0.15 0.92", "Nb 0.90 2.11 -0.13", "Nb 2.20 -0.17 -0.15", "Nb -1.63 1.81 -0.19"], "nearest_slab_atoms_ang": ["Ti -2.96 -1.63 -2.49", "Ti -2.94 1.31 -2.38", "Ti -0.43 -3.04 -2.35", "Ti 2.13 -1.61 -2.44", "Ti -0.42 2.79 -2.42", "Ti 2.16 1.34 -2.43", "Ti -0.35 -0.11 -2.19", "Ti 4.71 -0.16 -2.42"]}}, "lone_adatom": {"binding_against_the_free_atom_eV": {"PBEsol": 5.91, "r²SCAN+rVV10": 5.4, "RPBE": 5.01}, "in_PBEsol": {"each_atom's_nearest_in_the_slab_ang": ["Ti 2.60, Ti 2.61, Ti 2.62"], "heights_over_the_clean_slab's_highest_atom_but_H_ang": [2.0], "largest_move_of_a_slab_atom_but_H_ang": 0.07, "bader_charge_e": -0.49, "atoms'_Hirshfeld_moments_muB": [1.7], "moment_of_the_cell_muB": -2.1, "work_function_eV": 4.08}}, "free_atom's_unpaired_electrons": {"PBEsol": 5.0, "r²SCAN+rVV10": 5.0, "RPBE": 5.0}, "bulk_metal_cohesive_energy_eV": {"PBEsol": 7.7, "r²SCAN+rVV10": 6.76, "RPBE": 6.39}, "clean_slab_in_PBEsol": {"work_function_eV": 4.6}, "other_runs": "Those of the lone adatom, the clean slab and the other references are in this pair's record of two atoms, and each smaller cluster's in its own.", "notes_on_the_results": {"doubts": ["Under the lone adatom, the slab's own moment changed by -3 μB in PBEsol.", "Under the flat cluster of 5, the slab's own moment changed by -7 μB in PBEsol.", "Under the heaped cluster of 5, the slab's own moment changed by -7 μB in PBEsol.", "With 6 Nb a learned potential gave a lower structure that came too near its periodic image, such as an endless chain, so a larger cell may hold a lower and longer shape.", "The program questioned the state or energy of the lone adatom in r²SCAN+rVV10 (unconfirmed_state), the lone adatom in RPBE (unconfirmed_state), the heaped cluster of 5 in r²SCAN+rVV10 (unconfirmed_state) and the free atom in PBEsol (fractionally_occupied_shell).", "The clean slab is magnetic in PBEsol, r²SCAN+rVV10 and RPBE, which may be an artefact, and the energies there include whatever of that magnetism the metal quenches."]}, "run_times": ["relaxations with a learned potential, and not DFT, 5 runs (102 atoms): 1 to 28 s each on one shared H100.", "search for a cluster's structures on the learned potential PET-MAD-S v1.6.0 (102 atoms): 571 s on 8 vCPUs (Intel Xeon).", "search for a cluster's structures on the learned potential PET-OMat-S v1.0.0 (102 atoms): 974 s on 8 vCPUs (Intel Xeon).", "PBEsol points of a first look at a cluster, in the DFT code, 5 runs (102 atoms): 93 to 286 s each on 16 vCPUs (AMD EPYC, Intel Xeon, Intel Xeon 6975P-C).", "PBEsol points of a first look at a cluster (first steps chosen on PET-MAD-S v1.6.0, corrected to them), in the DFT code, 6 runs (102 atoms): 109 to 239 s each on 16 vCPUs (AMD EPYC, AMD EPYC 9755, Intel Xeon).", "PBEsol points of a first look at a cluster (first steps chosen on PET-OMat-S v1.0.0, corrected to them), in the DFT code, 8 runs (102 atoms): 84 to 261 s each on 16 vCPUs (AMD EPYC, AMD EPYC 9755, Intel Xeon, Intel Xeon 6975P-C).", "PBEsol points that relax a cluster, in the DFT code (102 atoms): 153 s on 16 vCPUs (Intel Xeon).", "PBEsol points that relax a cluster (first steps chosen on PET-MAD-S v1.6.0, corrected to them), in the DFT code, 3 runs (102 atoms): 195 to 228 s each on 16 vCPUs (AMD EPYC, Intel Xeon).", "PBEsol points that relax a cluster (first steps chosen on PET-OMat-S v1.0.0, corrected to them), in the DFT code, 2 runs (102 atoms): 271 to 357 s each on 16 vCPUs (AMD EPYC).", "PBEsol points that relax a cluster, with the search for lower states (first steps chosen on PET-MAD-S v1.6.0, corrected to them), in the DFT code, 2 runs (102 atoms): 292 to 406 s each on 32 vCPUs (AMD EPYC).", "r²SCAN+rVV10 points that relax a cluster, with the search for lower states (first steps chosen on PET-MAD-S v1.6.0, corrected to them), in the DFT code, 2 runs (102 atoms): 879 to 1,498 s each on 32 vCPUs (AMD EPYC, Intel Xeon).", "RPBE points that relax a cluster, with the search for lower states (first steps chosen on PET-MAD-S v1.6.0, corrected to them), in the DFT code, 2 runs (102 atoms): 296 to 526 s each on 32 vCPUs (AMD EPYC).", "PBEsol single points of a cluster lifted off its slab, with the search for lower states, in the DFT code, 2 runs (6 atoms): 66 to 75 s each on 8 vCPUs (AMD EPYC, Intel Xeon)."]}